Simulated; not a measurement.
{"series": "Adsorption of GaMe3 on F-ended (0001) faces of semiconductors", "what_changes": "the compound", "about": "These values are gathered from the members' own records, and the series may have further members that aren't given here. A pair of members is compared in the methods that have both. The methods disagree on it if two put it in opposite orders, each by more than any stated margin, and it's otherwise too close to tell if one is within that margin. Signs are counted likewise. A percentage is null where the mean size is within the margin. Agreement between methods doesn't show that they're right.", "quantities": [{"quantity": "adsorption energy, in eV", "methods_and_checks": ["Plane-wave PAW DFT, with one adsorbate in a periodic slab's cell. A learned potential proposed the poses, r²SCAN+rVV10 relaxed the best, and the other functionals took its lowest structure, which they relaxed again on metals and left as it was elsewhere, so another form may be lower in them. Each value is for the lowest structure found in which the adsorbate stays whole, counted from the clean slab and the free adsorbate, and is negative for binding. A member that reacted in every start, or in effect in its lowest structure, is missing. Reactions weren't searched for and no barrier was calculated, so a member with no remark on a lower product may be only metastable too. Members can also differ in their cell, as each one's coverage shows, and unlike surfaces in their slab's thickness and in how fully they're ended."], "members": [{"member": "AlN(0001), with three F for every four top Al atoms", "note": "1.0 per nm²; C bonded to the surface's Al at 2.12 Å, with 6 Al–F bonds of the slab opened; the search also met a lower product of a reaction, at -2.99 eV in r²SCAN+rVV10; its class is unchecked against measurements", "r²SCAN+rVV10": -2.48, "rev-vdW-DF2": -1.87, "RPBE-D3": -1.93, "HSE06-D3": -2.58, "ωB97M-V": -2.17}, {"member": "GaN(0001), with three F for every four top Ga atoms", "note": "1.0 per nm²; Ga bonded to the surface's F at 1.88 Å, with 7 Ga–F bonds of the slab opened; the search also met a lower product of a reaction, at -3.38 eV in r²SCAN+rVV10; its class is unchecked against measurements", "r²SCAN+rVV10": -2.32, "rev-vdW-DF2": -1.78, "RPBE-D3": -1.73, "HSE06-D3": -2.44, "ωB97M-V": -2.15}, {"member": "fluorinated wurtzite ZnO(0001), with 5.6 bridging F per nm²", "note": "0.9 per nm²; Ga bonded to the surface's F at 2.06 Å; its class is unchecked against measurements", "r²SCAN+rVV10": -1.34, "rev-vdW-DF2": -0.93, "RPBE-D3": -1.17, "HSE06-D3": -1.24, "ωB97M-V": -1.29}], "agreement": {"margin": 0.05, "all methods": {"on_each_member's_sign": {"agree": 3, "disagree": 0}, "on_each_pair's_order": {"agree": 2, "disagree": 0, "too_close_to_tell": 1}}, "rev-vdW-DF2 against r²SCAN+rVV10": {"on_each_member's_sign": {"agree": 3, "disagree": 0}, "on_each_pair's_order": {"agree": 3, "disagree": 0}, "mean_difference": 0.52, "mean_absolute_difference_as_percent_of_the_mean_size": 25.4, "mean_absolute_difference_in_changes_between_members_as_percent_of_their_mean_size": 17.5}, "RPBE-D3 against r²SCAN+rVV10": {"on_each_member's_sign": {"agree": 3, "disagree": 0}, "on_each_pair's_order": {"agree": 3, "disagree": 0}, "mean_difference": 0.437, "mean_absolute_difference_as_percent_of_the_mean_size": 21.3, "mean_absolute_difference_in_changes_between_members_as_percent_of_their_mean_size": 36.8}, "HSE06-D3 against r²SCAN+rVV10": {"on_each_member's_sign": {"agree": 3, "disagree": 0}, "on_each_pair's_order": {"agree": 3, "disagree": 0}, "mean_difference": -0.04, "mean_absolute_difference_as_percent_of_the_mean_size": 5.2, "mean_absolute_difference_in_changes_between_members_as_percent_of_their_mean_size": 19.3}, "ωB97M-V against r²SCAN+rVV10": {"on_each_member's_sign": {"agree": 3, "disagree": 0}, "on_each_pair's_order": {"agree": 2, "disagree": 0, "too_close_to_tell": 1}, "mean_difference": 0.177, "mean_absolute_difference_as_percent_of_the_mean_size": 8.6, "mean_absolute_difference_in_changes_between_members_as_percent_of_their_mean_size": 22.8}}}]}